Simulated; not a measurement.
{"title": "Ordered monolayers of R–COOH (R = 11-aminoundecyl) on bare monoclinic HfO₂(-111)", "method": "Plane-wave PAW DFT in VASP 6.6.1, at 0 K with no vibrations. rev-vdW-DF2 relaxed the structures, and r²SCAN+rVV10, optB88-vdW and BEEF-vdW are single points on those. The three vdW-DFs use VASP's recommended PAW datasets at 500 eV, and r²SCAN+rVV10 harder ones at 600 eV. The single points have real-space projectors, a dipole correction and on a metal a finer mesh of k-points than the relaxations. Smearing is Gaussian, of 0.15 eV on a metal and otherwise 0.03, and energies are extrapolated to none. At each density, rigid molecules with extended chains were packed from random starts, the learned potential PET-MAD-S with D3 relaxed and varied the best of those, and DFT relaxed the lowest few. The free molecule is the lowest of up to four conformers, with its chain extended. A second search on the potential began from the lowest arrangements of the heads and their protons that it had found with ethyl tails.", "known_errors": "This kind of calculation missed our marks against measured monolayers, each of which was compared at its measured density, or else at the one with the lowest energy per molecule. For 33 layers the change of work function was off by 0.5 to 0.6 eV (69 to 87%, by the functional), mostly too negative, which is about as poor as guessing one value. Only 8 of those were measured from a clean face, and there rev-vdW-DF2 was off by 0.4 eV (56%). The tilts of 22 were off by 23° (109%), mostly too large. The thicknesses of 13 were off by 18%, and the densities of 18 by 19%, both mostly too small. The energies are unchecked. A second, harder search of 55 random layers found a packing over 0.1 eV lower for 3 of them, by up to 0.3 eV (16%). It moved their changes of work function, which depend strongly on the packing, by about 0.14 eV (12%) on average, and by up to 1.6 eV. Finer k-points moved 16 layers' energies by at most 0.02 eV (0.3% on average). The layer is a perfect crystal with at most three molecules in its cell, on a flat face. So small a cell can space the heads unevenly, which overstates a layer's crowding. A real layer has disordered chains, domains and pinholes, and may rebuild the face, as thiolates do on Cu, Ag and Au by binding adatoms. The search started from the stated form of the head, with acidic protons free to move, so another form may be lower. No barrier to forming the layer, or to its falling apart, was calculated. The energies leave out the entropy that a gas loses on binding, and any solvent, so they don't by themselves say which density forms. ", "face": {"name": "bare monoclinic HfO₂(-111)", "made": "The slab was cut from the bulk crystal, with 3 trilayers, of which the lowest is held. Its back is bare and relaxed. It keeps the lattice constants of r²SCAN+rVV10, and was relaxed again in each layer's own cell."}, "molecule": {"formula": "C₁₂H₂₅NO₂", "smiles": "OC(=O)CCCCCCCCCCCN", "R": "11-aminoundecyl"}, "equation": "R–COOH → RCOO* + H*", "notation": "* marks what is on the face, and a negative energy is downhill from the clean face and the gas. The H* is on one of the face's anions. A tilt is from the face's normal, and the thickness runs from the clean face's highest atom to each molecule's highest, both other than H, and is averaged over the cell's molecules. The change of work function is that of the vacuum level over the face, against that under the slab. It leaves out band bending.", "layers": [{"molecules_per_nm²": 4.58, "area_per_molecule_Å²": 21.8, "molecules_in_the_cell": 2, "k_points": "3×3", "energy_of_the_equation_per_molecule_eV": {"rev-vdW-DF2": -3.02, "r²SCAN+rVV10": -3.29, "optB88-vdW": -3.54, "BEEF-vdW": -2.27}, "energy_per_area_in_rev-vdW-DF2_eV_per_nm²": -13.8, "change_of_work_function_eV": {"rev-vdW-DF2": -2.22, "r²SCAN+rVV10": -2.22, "optB88-vdW": -2.21, "BEEF-vdW": -2.08}, "tilt_of_each_tail_degrees": [42, 41], "thickness_Å": 13.1, "gauche_bonds_within_the_cell's_tails": 0, "each_molecule's_bonds_to_the_face_Å": ["O–Hf 2.14, O–Hf 2.19", "O–Hf 2.22"], "packings_relaxed_with_the_potential": 476, "DFT's_other_packings_above_it_eV_per_molecule": [0.02, 0.03]}, {"molecules_per_nm²": 2.29, "area_per_molecule_Å²": 43.7, "molecules_in_the_cell": 1, "k_points": "3×3", "energy_of_the_equation_per_molecule_eV": {"rev-vdW-DF2": -3.37, "r²SCAN+rVV10": -3.72, "optB88-vdW": -3.85, "BEEF-vdW": -2.76}, "energy_per_area_in_rev-vdW-DF2_eV_per_nm²": -7.7, "change_of_work_function_eV": {"rev-vdW-DF2": -2.02, "r²SCAN+rVV10": -2.03, "optB88-vdW": -2.02, "BEEF-vdW": -1.92}, "tilt_of_each_tail_degrees": [67], "thickness_Å": 7.5, "gauche_bonds_within_the_cell's_tails": 0, "each_molecule's_bonds_to_the_face_Å": ["O–Hf 2.18, O–Hf 2.23"], "packings_relaxed_with_the_potential": 240, "DFT's_other_packings_above_it_eV_per_molecule": [0.02, 0.06]}], "between_the_densities": {"molecules_per_nm²_with_the_lowest_energy_per_molecule": {"rev-vdW-DF2": 2.29, "r²SCAN+rVV10": 2.29, "optB88-vdW": 2.29, "BEEF-vdW": 2.29}, "one_density_is_within_0.05_eV_of_the_lowest_in_every_method": true, "energy_of_each_added_molecule_eV": {"from 2.29 to 4.58 per nm²": {"rev-vdW-DF2": -2.7, "r²SCAN+rVV10": -2.9, "optB88-vdW": -3.2, "BEEF-vdW": -1.8}}, "note": "An added molecule's energy is a small difference between two layers, which magnifies their errors several times."}, "structure_of_one_layer": {"molecules_per_nm²": 4.58, "cell_Å": [[6.265, 3.678, 0.0], [-5.605, 3.678, 0.0], [0.0, 0.0, 48.0]], "atoms_Å": ["O -3.95 3.17 1.00 held", "O 4.99 4.09 1.45 held", "O -1.22 4.18 1.55 held", "Hf -2.43 2.31 1.90 held", "O 2.56 4.31 1.95 held", "Hf 3.79 2.56 2.16 held", "Hf 0.65 3.77 2.45 held", "O 1.77 1.99 2.14 held", "Hf -5.03 3.99 2.42 held", "O 0.22 5.78 2.94 held", "O -0.57 2.21 3.15 held", "O -3.36 3.06 3.49 held", "O 3.74 2.91 4.13", "O 1.03 3.85 4.50", "O 0.23 0.27 4.74", "Hf -0.12 5.71 5.06", "O -1.39 4.10 5.20", "Hf -0.28 2.26 5.29", "Hf -3.33 3.50 5.48", "O -2.21 1.68 5.57", "Hf 2.79 3.78 5.75", "O 1.78 1.83 6.01", "O 1.64 5.60 6.27", "O 4.46 2.85 6.63", "O -0.24 2.69 7.33", "O -2.98 3.62 7.66", "O 2.42 3.66 7.86", "Hf 1.45 1.72 8.12", "O -5.42 3.81 8.26", "Hf 1.97 5.67 8.42", "Hf 4.51 3.29 8.65", "O 0.02 5.08 8.69", "Hf -1.26 3.47 8.96", "O -2.29 1.59 9.07", "O -2.43 5.36 9.43", "O 0.48 2.51 9.78", "O -0.38 6.90 10.71", "C 0.72 6.46 11.19", "O 1.75 6.16 10.50", "C 0.82 6.26 12.68", "C 1.61 4.99 13.03", "C 1.69 4.76 14.54", "C 2.49 3.51 14.90", "C 2.57 3.28 16.41", "C 3.36 2.03 16.80", "C 3.46 1.82 18.31", "C 4.24 0.57 18.70", "C 4.33 0.36 20.21", "C 5.12 -0.89 20.60", "C 5.24 -1.09 22.11", "N 6.05 -2.27 22.43", "H -0.20 6.25 13.10", "H 1.33 7.15 13.09", "H 1.13 4.12 12.54", "H 2.62 5.06 12.59", "H 2.15 5.64 15.02", "H 0.67 4.69 14.96", "H 2.04 2.63 14.41", "H 3.51 3.59 14.48", "H 3.03 4.17 16.89", "H 1.55 3.21 16.83", "H 4.38 2.09 16.38", "H 2.90 1.14 16.33", "H 3.92 2.71 18.78", "H 2.44 1.76 18.74", "H 3.78 -0.32 18.23", "H 5.26 0.63 18.28", "H 4.80 1.25 20.69", "H 3.31 0.30 20.64", "H 6.14 -0.84 20.17", "H 4.65 -1.78 20.15", "H 5.72 -0.20 22.56", "H 4.21 -1.13 22.54", "H 6.10 -2.39 23.45", "H 5.59 -3.12 22.08", "O 2.71 1.36 11.85", "C 3.51 0.39 12.08", "O 4.17 -0.22 11.17", "C 3.70 -0.01 13.53", "C 4.51 -1.26 13.84", "C 4.59 -1.50 15.36", "C 5.39 -2.73 15.78", "C 5.46 -2.91 17.30", "C 6.24 -4.15 17.74", "C 6.32 -4.33 19.26", "C 7.10 -5.58 19.67", "C 7.19 -5.79 21.19", "C 7.96 -7.07 21.55", "C 8.11 -7.31 23.04", "N 8.81 -8.59 23.26", "H 2.69 -0.08 13.98", "H 4.15 0.87 14.03", "H 4.06 -2.14 13.34", "H 5.53 -1.17 13.42", "H 5.04 -0.60 15.83", "H 3.57 -1.57 15.77", "H 4.94 -3.64 15.33", "H 6.42 -2.67 15.37", "H 5.92 -2.01 17.75", "H 4.43 -2.96 17.71", "H 7.27 -4.11 17.33", "H 5.78 -5.05 17.29", "H 6.78 -3.44 19.72", "H 5.29 -4.39 19.67", "H 6.63 -6.48 19.22", "H 8.12 -5.53 19.25", "H 7.69 -4.91 21.65", "H 6.18 -5.82 21.62", "H 8.96 -7.05 21.08", "H 7.44 -7.94 21.11", "H 8.72 -6.51 23.50", "H 7.11 -7.26 23.52", "H 8.94 -8.77 24.26", "H 8.21 -9.35 22.90", "H -2.66 5.34 10.49", "H 0.48 2.27 10.73"]}, "run_times": ["rev-vdW-DF2 relaxation of a molecule in VASP, with the learned potential PET-MAD-S choosing the steps, 4 runs (40 atoms): 413 to 710 s each on 32 vCPUs (AMD EPYC).", "single points of a molecule in VASP, in rev-vdW-DF2, optB88-vdW, BEEF-vdW (40 atoms): 403 s on 32 vCPUs (AMD EPYC).", "single points of a molecule in VASP, in r²SCAN+rVV10 (40 atoms): 437 s on 32 vCPUs (AMD EPYC).", "search over packings with the learned potential PET-MAD-S and D3, 6 runs (58 to 116 atoms): 567 to 1,185 s each on 32 vCPUs (AMD EPYC, Intel Xeon).", "rev-vdW-DF2 relaxation in VASP, with the learned potential PET-MAD-S choosing the steps, 6 runs (76 to 116 atoms): 508 to 892 s each on 32 vCPUs (AMD EPYC).", "rev-vdW-DF2 relaxation in VASP, with the learned potential PET-MAD-S choosing the steps, 3 runs (36 atoms): 838 to 1,447 s each on 16 vCPUs (AMD EPYC).", "single points in VASP, in rev-vdW-DF2, optB88-vdW, BEEF-vdW, 2 runs (76 to 116 atoms): 588 to 756 s each on 32 vCPUs (AMD EPYC, Intel Xeon).", "single points in VASP, in r²SCAN+rVV10, 3 runs (36 to 116 atoms): 564 to 1,517 s each on 32 vCPUs (AMD EPYC, Intel Xeon).", "single points in VASP, in rev-vdW-DF2, with spin, 2 runs (76 to 116 atoms): 524 to 984 s each on 32 vCPUs (AMD EPYC).", "single points in VASP, in rev-vdW-DF2, optB88-vdW, BEEF-vdW (36 atoms): 883 s on 16 vCPUs (Intel Xeon).", "search over packings with the learned potential PET-MAD-S and D3, 6 runs (47 to 76 atoms): 266 to 475 s each on 16 vCPUs (AMD EPYC)."]}